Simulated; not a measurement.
{"formula": "Fr2Mg2Te3", "space_group": "C2/m", "property": "effective masses", "method": {"name": "r²SCAN+rVV10 without spin–orbit coupling or phonons, as the bare bands' conductivity masses, averaged over each edge's carriers at 300 K", "program": "The DFT code and BoltzTraP2 26.3.1", "known_error": "In our tests against HSE06 with spin–orbit coupling, r²SCAN's mean masses were 8% off for the electrons of 12 semiconductors and 13% off for the holes of nine, which were mostly too light."}, "notes": ["A carrier's mass is the harmonic mean over directions.", "The distance to the next band is the least at one k-point, among the states within 0.1 eV of the edge.", "Spin–orbit coupling on its heavy atoms can change the masses markedly.", "Coordinates of k are in the reciprocal axes of the conventional cell.", "The remaining notes are on the crystal's structure and ground state.", "Nearly all the compounds of Fr from which the hull is built are copies of like elements' compounds, so a missing competing phase is likelier than usual.", "The gap in r²SCAN+rVV10 is typically 20 to 30% too narrow, by our tests."], "values": {"electron_mass_mₑ": 0.24, "electron_masses_by_direction_mₑ": {"at 8° from a": 0.22, "along b": 0.24, "at 8° from the normal to the ab plane": 0.25}, "electron_density_of_states_mass_mₑ": 0.23, "effective_density_of_conduction_states_at_300_K_per_cm3": 2.7e+18, "conduction_bottom_at": "Γ", "distance_to_the_next_conduction_band_eV": 0.81, "hole_mass_mₑ": 1.4, "hole_masses_by_direction_mₑ": {"along b": 0.54, "at 19° from [101]": 6.9, "at 11° from [10−1]": 12}, "hole_density_of_states_mass_mₑ": 2.5, "effective_density_of_valence_states_at_300_K_per_cm3": 1e+20, "valence_top_at": "zone-boundary point k = (1, 0, −0.5)", "distance_to_the_next_valence_band_eV": 0.38}, "structure": {"cell": {"a": 15.327, "b": 4.669, "c": 9.595, "beta": 123.26}, "sites": [["Fr", "4i", 0.4317, 0, 0.6471], ["Mg", "4i", 0.195, 0, 0.0653], ["Te", "2a", 0, 0, 0], ["Te", "4i", 0.1891, 0, 0.7627]], "relaxed_in": "r²SCAN+rVV10", "starting_structure": "a guess, made by putting other elements into another crystal's structure, with its cell estimated from like compounds, by learned potentials and a fit to DFT's volumes"}, "ground_state": {"method": "r²SCAN+rVV10", "program": "dft", "energy_above_hull_meV_per_atom": 39, "magnetic_order": "none"}, "run_times": {"this_property": ["r²SCAN+rVV10 single point with band energies (7 atoms, 40 k-points, bands at 58 k-points): 40 s on 4 vCPUs (Intel Xeon).", "r²SCAN+rVV10 single point with band energies, 5 runs (7 atoms, 40 k-points): from 23 s (bands at 218 k-points) to 37 s (bands at 320 k-points) on 16 vCPUs (Intel Xeon), summing to 2.5 min.", "BoltzTraP2, band interpolation and Boltzmann transport (7 atoms, 3 bands, 615 irreducible k-points): 22 s on 4 vCPUs (Intel Xeon).", "Together these used 43 vCPU-minutes."]}}